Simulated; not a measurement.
{"material": "F-43m GaSb(111)A on R-3m Bi₂Te₃(0001)", "family": "junctions of semiconductors and insulators", "design": {"substrate": "Bi2Te3", "film": "GaSb", "fit": 1}, "method": "One abrupt interface between two stoichiometric slabs in vacuum, at 0 K, with the film strained to the substrate. Indices are on the axes of each space group's standard setting. Each crystal was relaxed beforehand in r²SCAN+rVV10 in VASP. The learned potential PET-MAD ranked its faces and endings, and with D3 chose the arrangement, and but for magnetic metals and some other magnets set the film's thinning and inner displacements and each slab's far face, which DFT holds as they are. r²SCAN+rVV10 in our DFT code (PAW, 480 eV, dipole correction) relaxed up to 6 Å on each side of the interface, and the same atoms of each slab alone, for up to three pairs of endings. The values are those of the pair with the highest work of separation less the cost of its two cuts, which is the potential's less what the bare slabs gain in DFT. Band edges are those of the unstrained bulk crystals in HSE06, plus any spin–orbit shift, lined up by the atoms' potentials in each slab's middle, and followed to the interface along any field there. The spin–orbit shifts of Bi₂Te₃ are HSE06's own, on that build. They're how far the whole zone's edges move, against the mean potential, when the coupling is turned on. The spin–orbit shifts of GaSb are from r²SCAN in VASP.", "check_against_measurements": {"summary": "The valence offsets were compared with published measurements on 103 pairs, whatever face was measured, and the conduction offsets on 40, many of them derived from measured gaps. They were 0.91 and 0.93 eV off (root mean square). Half of the valence offsets were within 0.38 eV, but 19 missed by over 1 eV, and the worst by 3.9 eV. Sorted afterwards, those with a face that is said to be made neutral by a partly filled plane, or with a warning of a field, did no better than predicting no change, and those with a gap of over 6 eV were about 1.2 eV off. The work and the dipole are unchecked. About a fifth of the library was added after this comparison: most of its magnets, ordered alloys and semimetals, every crystal of over 24 atoms, and those with Pr, Nd or a noble gas.", "properties": {"valence offset": {"bar": "missed, with a mean error in a change of 0.92 eV, against a bar of 0.35 and 1.76 for predicting no change", "least_change_taken_as_resolved": "0.95 eV"}, "conduction offset": {"bar": "missed, with a mean error in a change of 0.70 eV, against a bar of 0.35 and 1.42 for predicting no change", "least_change_taken_as_resolved": "0.95 eV"}}}, "known_limit": "Our DFT code often warns that a k-mesh, which is shifted off Γ, lacks the crystal's symmetry. For 107 bulk crystals with that warning, the HSE06 gaps were within 0.1 eV of VASP's. Its effect on the slabs is untested.", "warnings": ["Nothing tests how far the two crystals would react in time, or whether this interface could be grown. Other faces, endings or oxygen contents can give very different values."], "caution": "Some of these results are doubtful; see the notes after them.", "substrate": {"formula": "Bi2Te3", "space_group": "R-3m", "lattice_lengths_A": [4.393, 4.393, 31.582], "face": "(0001)", "cells_in_the_ending": 1, "outer_planes_before_relaxing": "Te, Bi at 1.7 Å", "on_the_relaxed_bare_face": "each element's outermost atom lies at a depth of 0.0 Å for Te and 1.7 Å for Bi", "hse06_gap_eV": 0.08, "r2scan_rvv10_gap_without_spin_orbit_coupling_eV": 0.72, "spin_orbit_coupling_included": true, "bare_ionisation_energy_eV": 5.3, "bare_electron_affinity_eV": 5.21}, "film": {"formula": "GaSb", "space_group": "F-43m", "lattice_lengths_A": [6.11, 6.11, 6.11], "face": "(111)A", "cells_in_the_ending": 4, "outer_planes_before_relaxing": "Ga₃, Sb₄ at 0.9 Å", "on_the_relaxed_bare_face": "each element's outermost atom lies at a depth of 0.0 Å for Ga and 0.0 Å for Sb", "note": "The lattice lengths are the unstrained crystal's, and the bare levels the strained film's.", "hse06_gap_eV": 0.61, "r2scan_rvv10_gap_without_spin_orbit_coupling_eV": 0.49, "spin_orbit_coupling_included": true, "bare_ionisation_energy_eV": 4.3, "bare_electron_affinity_eV": 3.69}, "fit": "4 cells of GaSb(111)A on 4 of Bi₂Te₃(0001), with [01-1] along [1-210], in 66.9 Å² and 116 atoms; the film is strained by +1.7% and +1.7% in the plane and −0.7% along its normal", "values": {"valence_offset_eV": null, "conduction_offset_eV": null, "work_of_separation_J_per_m2": 0.43, "shortest_distance_across_A": 2.92, "interface_dipole_eV": null, "alignment": null}, "standard_errors": {"valence_offset_eV": null, "conduction_offset_eV": null, "interface_dipole_eV": null}, "definitions": {"valence_offset_eV": "The film's valence edge less the substrate's.", "conduction_offset_eV": "The film's conduction edge less the substrate's.", "work_of_separation_J_per_m2": "The energy to part the interface into two relaxed slabs, with the film still strained.", "shortest_distance_across_A": "The shortest distance between an atom of the substrate and one of the film.", "interface_dipole_eV": "How far joining raises the film's levels against the substrate's, from where a common vacuum level puts them.", "standard_errors": "Rough allowances for tied endings, a field in a slab, charge in r²SCAN's bands or a semimetal's gap on the k-mesh. They aren't statistical, and leave out the method's own error."}, "search": ["the learned potential PET-MAD, with D3's dispersion, relaxed 32 placings of 2 pairs of endings, and has a work of separation of 0.53 J/m² for this one", "Bi₂Te₃ ends, before relaxing and in one cell of its face, in Te, Bi at 1.7 Å", "GaSb(111)A is made neutral by a partly filled outer plane, and ends, before relaxing and in 4 cells of its face, in Ga₃, Sb₄ at 0.9 Å"], "other_endings": null, "bonding": "shortest distance across 2.92 Å (Ga–Te, the film's atom first); contacts within 1.17 times their covalent radii and 0.7 Å of both atoms' shortest: Ga–Te 4.5 per nm² at 2.92–2.94 Å", "structure": {"cell_A": [[8.786, 0.0, 0.0], [-4.393, 7.609, 0.0], [0.0, 0.0, 69.12]], "symbols": "Te Bi Te Bi Te Te Bi Te Bi Te Te Bi Te Bi Te Te Bi Te Bi Te Te Bi Te Bi Te Te Bi Te Bi Te Te Bi Te Bi Te Te Bi Te Bi Te Te Bi Te Bi Te Te Bi Te Bi Te Te Bi Te Bi Te Te Bi Te Bi Te Ga Sb Sb Sb Sb Ga Ga Ga Ga Sb Sb Sb Sb Ga Ga Ga Ga Sb Sb Sb Sb Ga Ga Ga Ga Sb Sb Sb Sb Ga Ga Ga Ga Sb Sb Sb Sb Ga Ga Ga Ga Sb Sb Sb Sb Ga Ga Ga Ga Sb Sb Sb Sb Ga Ga Ga", "substrate_atoms": 60, "positions_from_the_learned_potential_A": [[0.01, 0.0, 6.85], [2.2, 1.27, 8.56], [0.0, 2.54, 10.62], [0.0, 0.0, 12.66], [2.2, 1.27, 14.38], [0.0, 2.54, 17.39], [2.2, 3.8, 19.11], [2.2, 1.27, 21.15], [0.0, 2.54, 23.19], [2.2, 3.8, 24.91], [2.2, 1.27, 27.92], [-0.0, 2.54, 29.64], [4.39, 7.61, 31.71], [2.26, 1.3, 33.73], [-0.0, 2.52, 35.42], [-2.19, 3.81, 6.85], [0.01, 5.08, 8.56], [-2.19, 6.34, 10.62], [-2.2, 3.8, 12.66], [-0.0, 5.07, 14.38], [-2.2, 6.34, 17.39], [-0.0, 7.61, 19.11], [-0.0, 5.07, 21.15], [-2.2, 6.34, 23.19], [-0.0, 7.61, 24.91], [0.0, 5.07, 27.92], [-2.2, 6.34, 29.64], [6.59, 3.8, 31.72], [-0.01, 5.06, 33.73], [-2.21, 6.34, 35.42], [4.4, 0.0, 6.85], [6.6, 1.27, 8.56], [4.4, 2.54, 10.62], [4.39, 0.0, 12.66], [6.59, 1.27, 14.38], [4.39, 2.54, 17.39], [6.59, 3.8, 19.11], [6.59, 1.27, 21.15], [4.39, 2.54, 23.19], [6.59, 3.8, 24.91], [6.59, 1.27, 27.92], [4.39, 2.54, 29.64], [-0.0, 7.6, 31.72], [6.51, 1.3, 33.73], [4.39, 2.53, 35.54], [2.2, 3.81, 6.85], [4.4, 5.08, 8.56], [2.2, 6.34, 10.62], [2.2, 3.8, 12.66], [4.39, 5.07, 14.38], [2.2, 6.34, 17.39], [4.39, 7.61, 19.11], [4.39, 5.07, 21.15], [2.2, 6.34, 23.19], [4.39, 7.61, 24.91], [4.39, 5.07, 27.92], [2.2, 6.34, 29.64], [2.19, 3.8, 31.72], [4.38, 4.98, 33.73], [2.2, 6.34, 35.42], [2.15, 3.82, 62.27], [2.22, 3.8, 59.51], [-4.35, 7.59, 59.78], [0.02, 7.59, 59.77], [-2.17, 3.8, 59.78], [4.51, 2.47, 58.84], [-2.17, 6.33, 58.85], [2.23, 6.43, 58.83], [-0.06, 2.47, 58.84], [4.41, 2.52, 56.15], [-2.18, 6.32, 56.15], [2.21, 6.33, 56.14], [0.01, 2.52, 56.14], [6.61, 1.25, 55.3], [0.02, 5.06, 55.3], [4.41, 5.06, 55.3], [2.21, 1.25, 55.3], [6.61, 1.25, 52.65], [0.02, 5.06, 52.65], [4.41, 5.06, 52.65], [2.21, 1.25, 52.65], [-4.38, 7.59, 51.8], [2.21, 3.79, 51.8], [-2.18, 3.79, 51.8], [0.02, 7.59, 51.8], [-4.38, 7.59, 49.15], [2.21, 3.79, 49.15], [-2.18, 3.79, 49.15], [0.02, 7.59, 49.15], [-2.18, 6.32, 48.3], [4.41, 2.52, 48.3], [0.02, 2.52, 48.3], [2.21, 6.32, 48.3], [-2.18, 6.32, 45.65], [4.41, 2.52, 45.65], [0.02, 2.52, 45.65], [2.21, 6.32, 45.65], [0.02, 5.06, 44.8], [6.61, 1.25, 44.8], [2.21, 1.25, 44.8], [4.41, 5.06, 44.8], [0.02, 5.06, 42.14], [6.59, 1.26, 42.17], [2.22, 1.26, 42.17], [4.41, 5.05, 42.17], [2.21, 3.79, 41.25], [-4.38, 7.6, 41.35], [0.01, 7.6, 41.25], [-2.18, 3.79, 41.25], [2.45, 3.66, 38.61], [-4.39, 7.6, 38.7], [4.4, 0.28, 38.62], [6.36, 3.66, 38.62], [-2.05, 6.25, 38.27], [2.06, 6.25, 38.27], [0.01, 2.69, 38.26]], "relaxed_positions_A": [[0.01, 0.0, 6.85], [2.2, 1.27, 8.56], [0.0, 2.54, 10.62], [0.0, 0.0, 12.66], [2.2, 1.27, 14.38], [0.0, 2.54, 17.39], [2.2, 3.8, 19.11], [2.2, 1.27, 21.15], [0.0, 2.54, 23.19], [2.2, 3.8, 24.91], [2.2, 1.27, 27.92], [0.0, 2.54, 29.64], [4.39, 7.61, 31.66], [2.24, 1.29, 33.71], [-0.0, 2.53, 35.41], [-2.19, 3.81, 6.85], [0.01, 5.08, 8.56], [-2.19, 6.34, 10.62], [-2.2, 3.8, 12.66], [0.0, 5.07, 14.38], [-2.2, 6.34, 17.39], [0.0, 7.61, 19.11], [0.0, 5.07, 21.15], [-2.2, 6.34, 23.19], [0.0, 7.61, 24.91], [0.0, 5.07, 27.92], [-2.2, 6.34, 29.64], [6.59, 3.81, 31.7], [0.0, 5.07, 33.7], [-2.2, 6.34, 35.41], [4.4, 0.0, 6.85], [6.6, 1.27, 8.56], [4.4, 2.54, 10.62], [4.39, 0.0, 12.66], [6.59, 1.27, 14.38], [4.39, 2.54, 17.39], [6.59, 3.8, 19.11], [6.59, 1.27, 21.15], [4.39, 2.54, 23.19], [6.59, 3.8, 24.91], [6.59, 1.27, 27.92], [4.39, 2.54, 29.64], [-0.0, 7.61, 31.7], [6.55, 1.29, 33.7], [4.4, 2.53, 35.49], [2.2, 3.81, 6.85], [4.4, 5.08, 8.56], [2.2, 6.34, 10.62], [2.2, 3.8, 12.66], [4.39, 5.07, 14.38], [2.2, 6.34, 17.39], [4.39, 7.61, 19.11], [4.39, 5.07, 21.15], [2.2, 6.34, 23.19], [4.39, 7.61, 24.91], [4.39, 5.07, 27.92], [2.2, 6.34, 29.64], [2.19, 3.81, 31.7], [4.39, 5.02, 33.71], [2.2, 6.34, 35.41], [2.12, 3.85, 62.26], [2.19, 3.82, 59.5], [-4.39, 7.61, 59.78], [-0.01, 7.61, 59.76], [-2.2, 3.83, 59.77], [4.48, 2.5, 58.83], [-2.2, 6.35, 58.84], [2.2, 6.45, 58.83], [-0.1, 2.49, 58.83], [4.38, 2.54, 56.14], [-2.21, 6.35, 56.14], [2.18, 6.35, 56.14], [-0.02, 2.54, 56.14], [6.57, 1.27, 55.29], [-0.02, 5.08, 55.29], [4.38, 5.08, 55.29], [2.18, 1.27, 55.29], [6.57, 1.27, 52.64], [-0.02, 5.08, 52.64], [4.38, 5.08, 52.64], [2.18, 1.27, 52.64], [-4.41, 7.61, 51.79], [2.18, 3.81, 51.79], [-2.21, 3.81, 51.79], [-0.02, 7.61, 51.79], [-4.41, 7.61, 49.14], [2.18, 3.81, 49.14], [-2.21, 3.81, 49.14], [-0.02, 7.61, 49.14], [-2.21, 6.35, 48.29], [4.38, 2.54, 48.29], [-0.02, 2.54, 48.29], [2.18, 6.35, 48.29], [-2.21, 6.35, 45.64], [4.38, 2.54, 45.64], [-0.02, 2.54, 45.64], [2.18, 6.35, 45.64], [-0.02, 5.08, 44.79], [6.57, 1.27, 44.79], [2.18, 1.27, 44.79], [4.38, 5.08, 44.79], [0.0, 5.07, 42.12], [6.57, 1.28, 42.15], [2.2, 1.27, 42.15], [4.39, 5.06, 42.15], [2.2, 3.8, 41.24], [-4.4, 7.61, 41.34], [-0.01, 7.61, 41.25], [-2.2, 3.81, 41.25], [2.5, 3.63, 38.58], [-4.42, 7.62, 38.67], [4.37, 0.29, 38.59], [6.33, 3.68, 38.58], [-2.09, 6.27, 38.33], [2.03, 6.23, 38.34], [0.01, 2.73, 38.34]], "largest_force_eV_per_A": 0.028}, "notes_on_the_results": {"warnings": ["Spin–orbit coupling may close or invert Bi₂Te₃'s gap, so its edges may be out by a few tenths of an eV.", "The slab of GaSb carries a field. The values are less sure for that.", "Alone, the slab of GaSb has states deep in its gap, as a face that isn't fully reconstructed does. Its bare levels, the dipole and the work may therefore be far from a real surface's, and so may the line-up where the crystals hardly bond.", "The comparison with measurements had no search of the whole zone, and took every spin–orbit shift from r²SCAN, so it doesn't test how the edges of Bi₂Te₃ are found here."], "why_null": "Values of valence_offset_eV, conduction_offset_eV, interface_dipole_eV, alignment and other_endings that aren't known to be sound are left out."}, "run_times": ["structure search with the learned potential PET-MAD and D3 (116 atoms): 188 s on 16 vCPUs (AMD EPYC).", "r²SCAN+rVV10 potentials and edges of a bulk crystal in our DFT code, 2 runs (2 to 5 atoms): 4 to 7 s each on 16 vCPUs (AMD EPYC).", "HSE06 band edges of a bulk crystal in our DFT code, 2 runs (2 to 5 atoms): 8 to 10 s each on 16 vCPUs (AMD EPYC).", "r²SCAN+rVV10 relaxation of a slab in our DFT code, 5 runs (56 to 116 atoms): 41 to 383 s each on 16 vCPUs (Intel Xeon).", "r²SCAN+rVV10 single point of a slab in our DFT code, 5 runs (56 to 116 atoms): 53 to 711 s each on 16 vCPUs (AMD EPYC, Intel Xeon).", "HSE06 band edges of Bi₂Te₃, at listed points and over the zone, in our DFT code (5 atoms): 14 s on 16 vCPUs (AMD EPYC).", "HSE06 band edges of Bi₂Te₃ over the zone, without and with spin–orbit coupling, each started from r²SCAN, in our DFT code (5 atoms): 174 s on 16 vCPUs (Intel Xeon).", "HSE06 band edges of GaSb, at listed points and over the zone, in our DFT code (2 atoms): 11 s on 16 vCPUs (AMD EPYC)."]}